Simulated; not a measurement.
{"formula": "SiP", "space_group": "C2/m", "property": "electric field gradients and quadrupole couplings", "method": {"name": "r²SCAN+rVV10", "program": "dft", "known_error": "In our tests on 74 crystals, 83 quadrupole couplings of various elements lay typically 10% from the measured ones, and within 25% four times in five, though small ones can be far off."}, "notes": ["The gradients are for atoms at rest. Vzz is the tensor's principal value of largest size. A site's number counts its element's sites in the structure's order.", "The remaining notes are on the crystal's structure and ground state.", "The gap in r²SCAN+rVV10 is typically 20 to 30% too narrow, by our tests."], "values": {"sites": {"Si1": {"Vzz_1e21_V_per_m2": -2.1, "asymmetry": 0.08}, "Si2": {"Vzz_1e21_V_per_m2": -1.96, "asymmetry": 0.03}, "Si3": {"Vzz_1e21_V_per_m2": -1.86, "asymmetry": 0.04}, "P1": {"Vzz_1e21_V_per_m2": -4.74, "asymmetry": 0.22, "Vzz_axis": "along a"}, "P2": {"Vzz_1e21_V_per_m2": -4.45, "asymmetry": 0.13, "Vzz_axis": "at 52° to its shortest bond (to Si)"}, "P3": {"Vzz_1e21_V_per_m2": -5.07, "asymmetry": 0.03, "Vzz_axis": "at 61° to its shortest bond (to Si)"}}}, "structure": {"cell": {"a": 15.849, "b": 3.522, "c": 9.349, "beta": 107.69}, "sites": [["Si", "4i", 0.0686, 0, 0.0941], ["Si", "4i", 0.2597, 0, 0.7058], ["Si", "4i", 0.3676, 0, 0.5818], ["P", "4i", 0.0426, 0, 0.3226], ["P", "4i", 0.3501, 0, 0.9457], ["P", "4i", 0.3342, 0, 0.329]], "relaxed_in": "r²SCAN+rVV10", "starting_structure": "a guess, made by putting other elements into a known structure and scaling its cell"}, "ground_state": {"method": "r²SCAN+rVV10", "program": "dft", "energy_above_hull_meV_per_atom": 0, "magnetic_order": "none"}, "notes_on_the_results": {"notes": ["By Löwdin's projections, P1's p orbital along the axis of Vzz holds 1.41 electrons, and the two across it 1.11 each on average; P2's p orbital along the axis of Vzz holds 1.39 electrons, and the two across it 1.10 each on average; P3's p orbital along the axis of Vzz holds 1.40 electrons, and the two across it 1.09 each on average. These counts move charge from anions to cations, so they compare only between sites with like neighbours, and to about 0.03 electron. In our tests such counts followed large changes of a gradient, but not always those of about 10%."]}, "run_times": {"this_property": ["r²SCAN+rVV10 single point with electric field gradients (12 atoms, 180 k-points): 7 s on 16 vCPUs (AMD EPYC).", "r²SCAN+rVV10 single point (12 atoms, 180 k-points): 9 s on 16 vCPUs (AMD EPYC).", "Together these used 4.3 vCPU-minutes."]}}